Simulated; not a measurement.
{"formula": "CuCo4GaS8", "space_group": "F-43m", "property": "surface energy and band edges", "of": {"face": "(1 0 0)", "terminations": ["Cu, with 2 S at 1.06 Å beneath it as cut", "2 S, with 2 Co at 0.16 Å beneath it as cut"]}, "method": {"name": "r²SCAN on a slab", "program": "dft"}, "notes": ["The cut breaks 8.8 Co–S (2.29 Å) and 4.4 Cu–S (2.29 Å) bonds per nm², for the two new faces together.", "The slab's two sides differ, so its energy and stress are their means, and any pair of numbers is in the order of the terminations.", "The slab is bare and stoichiometric. A learned potential (PET-OMat) chose its cut.", "The remaining notes are on the crystal's structure and ground state.", "r²SCAN puts Cu's and Ag's filled d levels too high, so such a compound's gap is typically 0.6 to 1.1 eV too narrow, and can close."], "caution": "Some of these results are doubtful; see the notes after them.", "structure": {"cell": {"a": 9.534}, "sites": [["Cu", "4a", 0, 0, 0], ["Co", "16e", 0.6277, 0.6277, 0.6277], ["Ga", "4c", 0.25, 0.25, 0.25], ["S", "16e", 0.3886, 0.3886, 0.3886], ["S", "16e", 0.8615, 0.8615, 0.8615]], "relaxed_in": "r²SCAN", "starting_structure": "a guess, made by putting other elements into another crystal's structure, and relaxing or resizing it with learned potentials", "slab": {"atoms": 70, "thickness_A": 23.8, "surface_cell": {"a": 6.74, "b": 6.74, "gamma": 90.0}}}, "values": {"mean_surface_energy_J_per_m2": null, "ionisation_energy_eV": null, "electron_affinity_eV": null}, "ground_state": {"method": "r²SCAN", "program": "dft", "energy_above_hull_meV_per_atom": 0, "magnetic_order": "none"}, "notes_on_the_results": {"notes": ["As cut, the slab has an electric field inside, from a polar cut or from charge that passes between its sides, and it wasn't relaxed. Another termination of this face needn't have one. Such a field tilts a slab's levels, and makes its energy depend on its thickness. So its figures are unreliable, and none is given as a value."], "on_the_method": {"known_error": "None applies, since it gives no value."}}, "run_times": {"this_property": ["The learned potential PET-OMat, first guess at the structure, which DFT may not use (14 atoms): 8 s on 4 vCPUs (AMD EPYC).", "The learned potential PET-OMat, screening and relaxations of candidate slabs, 5 runs (at most 128 atoms): from 79 s (1 face) to 4.3 min (7 faces) on 16 vCPUs, summing to 13 min.", "r²SCAN single point, 27 runs: from 17 s (14 atoms, 180 k-points) to 12 min (126 atoms, 36 k-points, cell with vacuum) on 16 vCPUs, summing to 62 min.", "r²SCAN single point, 8 runs (14 atoms): from 15 s (150 k-points) to 5.7 min (1,035 k-points) on 4 vCPUs (AMD EPYC), summing to 15 min.", "r²SCAN relaxation in a fixed cell, 8 runs (cell with vacuum): from 45 s (56 atoms, 12 k-points, 5 steps) to 3.5 min (84 atoms, 24 k-points, 5 steps) on 16 vCPUs (AMD EPYC), summing to 14 min.", "r²SCAN single point with band energies (140 atoms, 15 k-points, bands at 14 k-points, cell with vacuum): 8.2 min on 16 vCPUs (AMD EPYC).", "r²SCAN single point with band energies, 2 runs (14 atoms, bands at 1 k-point): 5 s (4×4×4 k-mesh) and 5 s (5×5×5 k-mesh) on 4 vCPUs (AMD EPYC).", "HSE06 single point with band energies (14 atoms, 4×4×4 k-mesh, bands at 3 k-points): 39 s on 16 vCPUs (AMD EPYC).", "HSE06 single point, 3 runs (cell with vacuum): from 3.6 min (56 atoms, 9 k-points) to 6.0 min (84 atoms, 6 k-points) on 16 vCPUs (AMD EPYC), summing to 14 min.", "Together these used 31 vCPU-hours.", "These runs were for 8 cuts of its faces together."]}}